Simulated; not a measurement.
{"formula": "Nb2S3", "space_group": "C2/m", "property": "magnetic ground state among collinear orders", "method": {"name": "r²SCAN", "program": "dft", "known_error": "On metals with no moment on V to Ni or in an f shell in our tests, it told rightly whether a magnet has a net moment or is an antiferromagnet in 4 of 7, gave moments to 7 of 18 that have no magnetic order, and made weak magnets' moments several times too large. Its competing phases and elements may have used any of our builds. Put on one zero, their energies agreed within 0.13 meV per atom in nine of ten, but about one magnetic run in fifty ended in another state."}, "notes": ["The moments are spins alone, and a site's is that within a sphere whose radius is about 0.4 of its atom's shortest bond.", "A label such as Nb1 counts that element's sites, in the structure's order.", "The polarisation is averaged over about 0.1 eV."], "caution": "Some of these results are doubtful; see the notes after them.", "structure": {"cell": {"a": 13.47, "b": 3.343, "c": 9.688, "beta": 124.16}, "sites": [["Nb", "4i", 0.1552, 0, 0.3685], ["Nb", "4i", 0.2556, 0, 0.1327], ["S", "4i", 0.0951, 0, 0.8302], ["S", "4i", 0.3661, 0, 0.4616], ["S", "4i", 0.3759, 0, 0.8458]], "relaxed_in": "r²SCAN", "starting_structure": "a guess, made by putting other elements into another crystal's structure, and relaxing or resizing it with learned potentials"}, "values": {"magnetic_order": "ferromagnetic", "kind_of_order_is_decided_in_this_method": false, "net_moment_μB_per_formula_unit": 0.09, "magnetisation_T": 0.012, "site_moments_μB": {"Nb1": 0.06}, "spin_polarisation_at_fermi_level_percent": 1, "list_of_orders": [{"order": "parallel spins", "energy_meV_per_magnetic_atom": 0}, {"order": "no moments", "energy_meV_per_magnetic_atom": 1.3}]}, "ground_state": {"method": "r²SCAN", "program": "dft", "energy_above_hull_meV_per_atom": 76}, "notes_on_the_results": {"notes": ["By their coarse meshes of k-points, the list's energies can be several meV off.", "The crystal lies 76 meV per atom above another structure of this formula, one from our own calculations in space group P6_322.", "The magnetic order is undecided, since the lowest states are too close to rank with confidence. The values are for one of them. DFT often gives a metal weak moments that the real one lacks, so this one's may not be real.", "No state is clearly lower than this one, of those found from seven collinear starts. The list's distances and energies, per magnetic atom, are from rougher runs with fewer k-points, on the structure relaxed from parallel spins. With the two compared states relaxed and with the full k-points, the best other state lies 0.5 meV per magnetic atom higher. One rougher run, whose opposed spins are slight within the atomic spheres, ended 0.8 meV per magnetic atom below parallel spins, and isn't counted among the other states. The atoms that count as magnetic here are half of the Nb."]}}